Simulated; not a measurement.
{"series": "Substitutional Ta at the 1/2⟨111⟩ screw dislocation in bcc elements", "what_changes": "the host", "about": "These values are gathered from the members' own records, and the series may have further members that aren't given here. A pair of members is compared in the methods that have both. The methods disagree on it if two put it in opposite orders, each by more than any stated margin, and it's otherwise too close to tell if one is within that margin. Signs are counted likewise. A percentage is null where the mean size is within the margin. Agreement between methods doesn't show that they're right.", "quantities": [{"quantity": "the binding energy at the best place found, in eV (positive for attraction)", "methods_and_checks": ["Plane-wave PAW DFT, on periodic arrays of dislocations 1 to 4 nm apart. PBEsol relaxed the structures, or RPBE those of Fe, Co and Ni, and the other methods are single points. This kind of calculation narrowly missed its check against measurements. r²SCAN gave 9 of 13 bindings within a factor of 1.5 (median error 18%), while H in Al, N in Fe, O in Ta and Ag in Al were 36 to 70% too weak. Differences between like cases had 13 of 16 signs right, but a median error of 53%, where 50% was allowed. That covers only the hosts Al, Fe, Ni, Cu, Ag, Ta and W."], "members": [{"member": "Fe", "note": "Its record lists doubts.", "RPBE": 0.07, "r²SCAN": 0.01}, {"member": "Nb", "note": "Its record lists doubts.", "PBEsol": 0.0, "r²SCAN": -0.01, "RPBE": 0.0}, {"member": "Mo", "note": "Its record lists doubts.", "PBEsol": 0.0, "r²SCAN": 0.01, "RPBE": 0.01}, {"member": "W", "note": "Its record lists doubts.", "PBEsol": 0.0, "r²SCAN": 0.0, "RPBE": 0.0}], "agreement": {"margin": 0.03, "r²SCAN against RPBE": {"on_each_member's_sign": {"agree": 0, "disagree": 0, "too_close_to_tell": 4}, "on_each_pair's_order": {"agree": 0, "disagree": 0, "too_close_to_tell": 6}, "mean_difference": -0.0175, "mean_absolute_difference_as_percent_of_the_mean_size": null, "mean_absolute_difference_in_changes_between_members_as_percent_of_their_mean_size": 86.4}, "PBEsol against RPBE": {"on_each_member's_sign": {"agree": 0, "disagree": 0, "too_close_to_tell": 3}, "on_each_pair's_order": {"agree": 0, "disagree": 0, "too_close_to_tell": 3}, "mean_difference": -0.00333, "mean_absolute_difference_as_percent_of_the_mean_size": null, "mean_absolute_difference_in_changes_between_members_as_percent_of_their_mean_size": null}}}]}